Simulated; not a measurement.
{"reaction": "C6H5NH2 + Si(NH2)4 → NH3 + Si(NH2)3(NHC6H5)", "site": "Si(NH2)4 stands for an amino group. The surface is silicon nitride.", "what": "Exchange. It breaks H–N and Si–N, and makes H–N and Si–N.", "about": "In area-selective deposition, unwanted growth often starts at a few sites or flaws of the surface that should stay bare. This is one first reaction at such a site, of a precursor, a fragment of one, an inhibitor, a co-reactant or a by-product. The second reactant is a small molecule that stands for one site of a surface, and its other groups only cap the bonds that would go on into the solid. It's free in the gas, so it lacks the solid's stiffness, crowding and neighbouring sites, and a cap that bends round and binds can set a value or a trend. Each molecule is taken as a monomer, though some dimerise, as many of Al's do. The entropies and rates are those of two free molecules, so they don't give a chance of sticking to a surface. The reaction was listed by rule, so the same pair may react faster in another way, and its molecules may never have been made. A complex may be held by a cap, and needn't be the lowest. Formulas show which atoms were joined at the start, and no multiple bonds.", "method": {"program": "PySCF 2.15.1, in Gaussian basis sets with density fitting. Elements beyond Kr have scalar-relativistic core potentials, and lighter ones no relativity.", "search": "The learned potential OrbMol-v2 searched each molecule's shapes, conformers and spins. It sought the path from random guesses with the bonds half made, and by drawing the free molecules together, and followed each saddle down on both sides. Isomers of one complex are taken to interconvert freely.", "structures": "The lowest few forms of each molecule and the lowest path's saddles were relaxed in ωB97X-D3(BJ), in def2-TZVP with def2-SVP on C and H. So were that path's intermediates, and the reactants' complex and the deepest one where the potential binds them by over 34 kJ/mol, in one whole spin. That functional also gave the harmonic vibrations (by finite differences), the dipoles, the Mayer bond orders and the Hirshfeld charges, whose free atoms are spherical, spin-restricted Hartree–Fock ones.", "energies": "Single points on those structures in def2-TZVPD, with no counterpoise correction. ωB97M-V is the main method, and each molecule has the spin that is lowest in it. Open shells are unrestricted, and so is a singlet saddle, pair's complex or molecule with a partly filled d shell, where ωB97X-D3(BJ) finds that lower. Those states were tested for stability only in that functional, from which the others start. The d⁰ molecules of Cr, Ru and Os were tested too, unless a doubt says otherwise, but are taken as open shells only where all four functionals prefer that by 8 kJ/mol or more, since exact exchange favours it. Other singlet molecules are restricted and untested. r²SCAN has no exact exchange, and usually puts barriers too low. Spin–orbit coupling is left out, but for the levels of free O, OH and halogen atoms, which are from separate first-order PBE0 runs in our DFT code.", "thermal_terms": "Ideal gases at 1 bar, of rigid rotors with unscaled harmonic vibrations, each in one conformer. The entropy of modes under about 100 cm⁻¹ is damped by Grimme's formula. All the methods share these terms.", "rates": "Transition-state theory from the free reactants over each saddle, with Eckart's tunnelling. That is in series with their meeting, as hard spheres 5 Å across, and with the products' parting, by detailed balance with such a meeting (or for a single product, with its falling apart at kT/h). They're forward rates, in the limit of high pressure, with any complex in a steady state. An error of 10 kJ/mol changes one eightfold at 300 °C. The shared entropies' error can be tenfold too, and isn't in the spread."}, "known_errors": ["Against measurements on small molecules, ωB97M-V missed three of our five marks. Its reaction enthalpies are off by 7 kJ/mol on average (8%) in 27 cases with no transition metal, which passed, and by 20 (24%) in 14 with one, which missed. Its 16 rates of abstraction are off threefold on average, which passed. Its 12 other rates are off twentyfold, and their changes between like cases by 106%, which missed. The worst are its only two of transition metals: Ti(NMe2)4 with NH3 is ten million times too slow, for no known reason, and Fe(CO)4 with H2, which changes spin, 20,000 times too fast. Its 20 activation energies are off by 7 kJ/mol (42%), which missed. In that order CCSD(T), which lacks that Ti case, is off by 6%, 16%, elevenfold, eightfold and 21%. Four more cases have no calculated rate. Nearly all the rates are of silanes and germanes, and none is of Mo, W, Ru, Rh or Ir, nor of an exchange between centres, a silylation, an addition to an oxo or a transfer of O.", "In 47 random cases with a rate, most of them small, a separate search from other random starts gave one over ten times higher in 1 (2%), by 300,000 times, and over ten times lower in 2.", "DFT refines only the potential's lowest saddle for a stage, unless that fails. ", "No site's model was checked against a measurement on a surface. So a small difference between two sites may be chance."], "molecules": {"C6H5NH2": {"spin": "singlet", "reacting_bonds": ["H–N 1.01 Å, order 0.98"], "dipole_D": 1.51, "symmetry_number": 1}, "Si(NH2)4": {"spin": "singlet", "reacting_bonds": ["Si–N 1.72 Å, order 1.18"], "charges_e": ["Si +0.46"], "dipole_D": 0.01, "symmetry_number": 4}, "NH3": {"spin": "singlet", "reacting_bonds": ["H–N 1.01 Å, order 1.00"], "dipole_D": 1.7, "symmetry_number": 3}, "Si(NH2)3(NHC6H5)": {"spin": "singlet", "reacting_bonds": ["Si–N 1.73 Å, order 1.07"], "charges_e": ["Si +0.48"], "dipole_D": 1.92, "symmetry_number": 1}}, "reaction_enthalpy_at_298_K_kJ_mol": {"ωB97M-V": -3.6, "PW6B95-D3(BJ)": -4.2, "PBE0-D3(BJ)": -5.0, "r²SCAN-D4": -3.6, "range": "1.4 kJ/mol, of values near zero", "signs": "agree"}, "of_which_zero_point_kJ_mol": -4.2, "reaction_entropy_at_298_K_J_mol_K": -9.7, "ωB97M-V_reaction_free_energy_at_1_bar_kJ_mol": {"100 °C": 0.8, "200 °C": 3.0, "300 °C": 5.3, "400 °C": 7.9}, "paths": [{"whole_spin": "singlet", "tries": 224, "path": "The lowest found. A lower one may exist.", "stages": [{"saddle_between": "the reactants' complex and the products' complex, by descents on the potential, whose saddle is like this one", "imaginary_mode_cm-1": "1048i", "enthalpy_over_the_free_reactants_at_298_K_kJ_mol": {"ωB97M-V": 112.9, "PW6B95-D3(BJ)": 111.9, "PBE0-D3(BJ)": 100.5, "r²SCAN-D4": 100.1, "range": "12.8 kJ/mol, 12% of their mean size", "signs": "agree"}, "of_which_zero_point_kJ_mol": -2.1, "entropy_at_298_K_J_mol_K": -174.9, "parting": ["H–N 1.42 Å, order 0.31", "Si–N 1.88 Å, order 0.79"], "forming": ["H–N 1.18 Å, order 0.61", "Si–N 2.23 Å, order 0.48"], "charge_on_the_first_reactants_atoms_e": -0.12, "structure_Å": "N 0.00 0.00 0.00; H -0.18 1.40 -0.12; H 0.12 -0.36 0.94; C -0.82 -0.86 -0.73; C -1.16 -2.15 -0.26; H -0.76 -2.48 0.71; C -1.98 -3.00 -0.99; H -2.22 -3.99 -0.60; C -2.49 -2.60 -2.23; H -3.14 -3.26 -2.81; C -2.17 -1.33 -2.71; H -2.57 -0.99 -3.67; C -1.35 -0.47 -1.97; H -1.12 0.53 -2.36; N 3.18 2.12 -1.14; H 3.56 2.77 -0.48; H 3.18 2.53 -2.06; Si 1.84 1.08 -0.67; N 2.43 0.69 0.90; H 2.09 -0.09 1.42; H 3.43 0.81 1.03; N 0.45 2.33 -0.49; H 0.64 3.07 0.18; H 0.15 2.74 -1.37; N 1.72 0.21 -2.14; H 1.11 -0.58 -2.26; H 2.52 0.20 -2.75"}]}], "rates": {"°C": [100, 200, 300, 400], "log10_rate_constant_cm3_per_molecule_and_s": {"ωB97M-V": [-31.1, -27.9, -25.7, -24.2], "PW6B95-D3(BJ)": [-31.0, -27.8, -25.6, -24.1], "PBE0-D3(BJ)": [-29.4, -26.5, -24.6, -23.2], "r²SCAN-D4": [-29.3, -26.5, -24.5, -23.2], "range": [1.8, 1.4, 1.2, 1.0]}, "ωB97M-V_log10_chance_per_collision": [-21.7, -18.4, -16.3, -14.8], "ωB97M-V_limited_at_300_°C_by": "a saddle", "ωB97M-V_tunnelling_factor_at_the_highest_saddle": [2.2, 1.6, 1.4, 1.3]}, "run_times": ["search over shapes, conformers and spins, with the learned potential OrbMol-v2, 4 runs (4 to 23 atoms): 12 to 79 s each on 4 vCPUs (AMD EPYC).", "ωB97X-D3(BJ) relaxations and vibrations, and single points in four functionals, in PySCF, 2 runs (4 to 14 atoms): 16 to 452 s each on 4 vCPUs (AMD EPYC).", "ωB97X-D3(BJ) relaxations and vibrations, and single points in four functionals, in PySCF (13 atoms): 249 s on 8 vCPUs (AMD EPYC).", "ωB97X-D3(BJ) relaxations and vibrations, and single points in four functionals, in PySCF (23 atoms): 1,463 s on 16 vCPUs (AMD EPYC).", "search for a reaction's path, with the learned potential OrbMol-v2, 2 runs (27 atoms): 928 to 1,135 s each on 16 vCPUs (AMD EPYC).", "ωB97X-D3(BJ) saddle search and vibrations, and single points in four functionals, in PySCF (27 atoms): 1,910 s on 16 vCPUs (AMD EPYC)."]}